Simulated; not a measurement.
{"formula": "Gd(OH)2Cl", "space_group": "Pnma", "property": "magnetic ordering temperature, exchange couplings and magnons", "method": {"name": "r²SCAN+rVV10 fit to collinear orders' energies, with a classical Monte Carlo", "program": "The DFT code and UppASD 6.0.2", "known_error": "Our tests had too few crystals with such spins to give its error."}, "notes": ["These values belong to the calculated collinear order, which may well not be the real one, and another order would have others.", "The couplings are from the energies of collinear orders, with the relaxed crystal held. 14 runs were made, in cells of up to 48 atoms. The k-meshes have 18 to 30 points.", "The model leaves out anisotropy, which can hold a collinear order against a small gain.", "The Curie–Weiss temperature is much rougher than an ordering temperature, and can have the wrong sign where couplings compete.", "A coupling's neighbours are the number of such pairs that an atom of its first site has, on average.", "With the same couplings, quantum spins S would have mean-field and Curie–Weiss temperatures (S + 1)/S times as large as these classical ones.", "The model leaves out the spins' dipolar energy, which matters where they order at a few kelvin.", "The remaining notes are on the crystal's structure and ground state.", "The gap in r²SCAN+rVV10 is typically 20 to 30% too narrow, by our tests.", "r²SCAN+rVV10 can choose the wrong magnetic order, or give one to a crystal that really has none."], "caution": "Some of these results are doubtful; see the notes after them.", "structure": {"cell": {"a": 12.53, "b": 3.697, "c": 6.187}, "sites": [["Gd", "4c", 0.0604, 0.25, 0.2483], ["O", "4c", 0.045, 0.25, 0.6338], ["O", "4c", 0.418, 0.25, 0.4995], ["H", "4c", 0.1152, 0.25, 0.7], ["H", "4c", 0.3461, 0.25, 0.442], ["Cl", "4c", 0.2811, 0.25, 0.9095]], "relaxed_in": "r²SCAN+rVV10", "starting_structure": "a guess, made by putting other elements into another crystal's structure, and relaxing or resizing it with learned potentials"}, "values": {"curie_temperature_K": null, "mean_field_temperature_K": null, "curie_weiss_temperature_K": -3.5, "model_keeps_the_order": false, "magnon_bandwidth_meV": null, "mean_spins_with_what_they_induce_μB": {"Gd": 7.0}, "chief_couplings": [{"pair": "Gd–Gd", "distance_Å": 3.7, "neighbours": 2, "spins": "parallel", "J_meV": -0.35}, {"pair": "Gd–Gd", "distance_Å": 3.89, "neighbours": 2, "spins": "half opposed", "J_meV": -0.14}, {"pair": "Gd–Gd", "distance_Å": 3.92, "neighbours": 2, "spins": "half opposed", "J_meV": 0.02}, {"pair": "Gd–Gd", "distance_Å": 5.96, "neighbours": 4, "spins": "half opposed", "J_meV": 0.01}]}, "ground_state": {"method": "r²SCAN+rVV10", "program": "dft", "energy_above_hull_meV_per_atom": 0, "magnetic_order": "ferrimagnetic", "kind_of_order_is_decided_in_this_method": false}, "notes_on_the_results": {"notes": ["They are fitted to E = −Σ J e·e over pairs of unit vectors, so a positive J favours parallel spins. There are 7 couplings, out to 7.2 Å, which take in those of longer bonds. Of the couplings, 3 are too small to tell from none, and taken as none. The fit has no separate term for 2 bonds within that reach, the shortest at 6.52 Å, so their couplings are either missing or taken in by others. The model lacks a coupling between spins two steps apart along a row of neighbours, at 7.4 Å, which no order in a merely doubled cell can show. The fit misses the energies by 0.00 meV per spin, where those energies span 0.85 meV per spin. One of the orders lies 0.70 meV per spin below the calculated order.", "All of one atom's couplings add up to: Gd −0.69 meV. In such a sum each counts as positive where it favours this order. In the model, parallel spins lie 0.10 meV per spin above this order, with the structure held.", "Cooled in UppASD, the model ends in a spiral or canted state, 0.70 meV per spin below this order. In that state the Gd–Gd pairs at 3.70 Å that are parallel in this order have a mean cosine of −0.97, and the Gd–Gd pairs at 3.89 Å that are parallel in this order have a mean cosine of −0.12.", "In a classical Monte Carlo (UppASD) the cooled state orders at 0.23 K, against 2.7 K in mean field. Since that state isn't the collinear order that was calculated, neither of its temperatures is given as a value. Its couplings of over a twentieth of the strongest join the spins only into chains. The Monte Carlo's figure then rests on what little holds the order together, and on the shape of the sample that was simulated, so it isn't given as a value. Whether and where the real crystal orders would also depend on quantum fluctuations and on the anisotropy, which is left out. In a ferrimagnet the Curie–Weiss temperature describes only the susceptibility far above the transition, and says little about the transition itself.", "The remaining notes are on the crystal's structure and ground state.", "The crystal's strongest bonds, judged by their lengths, formed layers before its relaxation, and now form a three-dimensional network.", "The magnetic order is undecided, since the lowest states are too close to rank with confidence.", "The gap depends on the order: in r²SCAN+rVV10 and on the same k-points, another state, with opposed spins and no net moment, has a gap that is 0.07 eV wider."]}, "run_times": {"this_property": ["r²SCAN+rVV10 single point, 11 runs (spin-polarised): from 6 s (24 atoms, 30 k-points) to 39 s (48 atoms, 18 k-points) on 16 vCPUs (Intel Xeon), summing to 3.0 min.", "r²SCAN+rVV10 single point, 3 runs (24 atoms, 30 k-points, spin-polarised): 42 to 69 s each on 4 vCPUs (Intel Xeon), summing to 2.7 min.", "UppASD, classical Heisenberg Monte Carlo temperature scan with the model's ground state (4 spins and 20 couplings per cell, supercells of some thousands of spins): 31 s on 16 vCPUs (AMD EPYC).", "Together these used 66 vCPU-minutes."]}}